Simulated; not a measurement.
{"material": "P-6m2 MoP(10-10) on P2₁/c Ba₃As₁₄(001)", "family": "metals on semiconductors and insulators", "design": {"substrate": "Ba3As14", "film": "MoP", "fit": 1}, "method": "One abrupt interface between two stoichiometric slabs in vacuum, at 0 K, with the film strained to the substrate. Indices are on the axes of each space group's standard setting. Each crystal was relaxed beforehand in r²SCAN+rVV10 in VASP. The learned potential PET-MAD ranked its faces and endings, and with D3 chose the arrangement, and but for magnetic metals and some other magnets set the film's thinning and inner displacements and each slab's far face, which DFT holds as they are. r²SCAN+rVV10 in our DFT code (PAW, 480 eV, dipole correction) relaxed up to 6 Å on each side of the interface, and the same atoms of each slab alone, for up to three pairs of endings. The values are those of the pair with the highest work of separation less the cost of its two cuts, which is the potential's less what the bare slabs gain in DFT. Band edges are those of the unstrained bulk crystals in HSE06, plus any spin–orbit shift from r²SCAN in VASP, lined up by the atoms' potentials in each slab's middle, and followed to the interface along any field there.", "check_against_measurements": {"summary": "The barriers were compared with published measurements on 249 pairs, whatever face was measured and with a pair's two barriers related by its measured gap, and were 0.45 eV off for electrons and 0.53 for holes (root mean square), with the largest misses on wide gaps. Their differences between two substrates under one metal beat predicting none, though for electrons only narrowly without the gaps of over 5 eV, but those between two metals on one substrate didn't: they were 0.44 eV off against 0.38, though 70% of those measured at 0.2 eV or more had the right sign. The works were compared with those of 62 pairs, mostly from liquid drops on ceramics or glass and then raised by 28% (the median by which the solid metals' calculated surface energies exceed their liquids' measured surface tensions), and were 0.76 J/m² too high on average, most of all on nitrides, SiC and diamond, and their differences were worse than predicting none (1.04 against 0.54 J/m²). The dipole is unchecked. Where two metals' barriers were calculated to differ by 0.65 eV or more, the measured difference was typically a third of that, so a ranking of metals is the calculation's, and may not hold in real contacts. The 25 electron barriers that were calculated at 0.6 eV or less, with 1.5 eV or more for holes, were 0.5 eV too low on average. About a fifth of the library was added after this comparison: most of its magnets, ordered alloys and semimetals, every crystal of over 24 atoms, and those with Pr, Nd or a noble gas. Eleven electron barriers with those metals, seven of them Cr's, were then 0.77 eV off, or 0.43 without Cr on BN, which was 2.2 eV too low. Three more were stopped unfinished.", "properties": {"electron barrier": {"bar": "missed, with an error in a change of substrate of 0.63 eV, against a bar of 0.40 and 1.31 for predicting no change", "least_change_taken_as_resolved": "0.65 eV"}, "hole barrier": {"bar": "missed, with an error in a change of substrate of 0.80 eV, against a bar of 0.40 and 1.71 for predicting no change", "least_change_taken_as_resolved": "0.8 eV"}}, "failed": {"a barrier's change between two metals on one substrate": "an error of 0.44 eV, against a bar of 0.40 and 0.38 for predicting no change", "work of separation": "an error in a change of 1.04 J/m², against a bar of 0.45 and 0.54 for predicting no change"}}, "known_limit": "Against measurements of liquid metals on crystals with a gap, this method's works of separation did worse than predicting no change. They are those of ideal, clean faces, and can be many times the measured ones, above all on diamond, SiC and nitrides.", "warnings": ["Only those faces of Ba₃As₁₄ that have small cells were tried, so it may have one of lower energy.", "Nothing tests how far the two crystals would react in time, or whether this interface could be grown. Other faces, endings or oxygen contents can give very different values."], "caution": "Some of these results are doubtful; see the notes after them.", "substrate": {"formula": "Ba3As14", "space_group": "P2_1/c", "lattice_lengths_A": [6.878, 13.681, 12.175], "face": "(001)", "cells_in_the_ending": 1, "outer_planes_before_relaxing": "As₂, As₂ at 0.5 Å, As at 1.5 Å, BaAs at 2.4 Å (the cut goes through a plane of BaAs₃, and leaves it partly filled, with As₂)", "on_the_relaxed_bare_face": "each element's outermost atom lies at a depth of 0.0 Å for As and 2.5 Å for Ba", "hse06_gap_eV": 1.76, "r2scan_rvv10_gap_without_spin_orbit_coupling_eV": 1.4, "spin_orbit_coupling_included": true, "bare_ionisation_energy_eV": 6.02, "bare_electron_affinity_eV": 4.26}, "film": {"formula": "MoP", "space_group": "P-6m2", "lattice_lengths_A": [3.229, 3.229, 3.18], "face": "(10-10)", "cells_in_the_ending": 1, "outer_planes_before_relaxing": "P, Mo at 0.9 Å, P at 2.8 Å", "on_the_relaxed_bare_face": "each element's outermost atom lies at a depth of 0.0 Å for P and 1.2 Å for Mo", "note": "The lattice lengths are the unstrained crystal's, and the bare levels the strained film's.", "bare_work_function_eV": 5.39}, "fit": "10 cells of MoP(10-10) on 1 of Ba₃As₁₄(001), with [2-423] along [100], in 94.1 Å² and 185 atoms; the film is strained by −3.6% and −4.9% in the plane and +3.1% along its normal", "values": {"electron_barrier_eV": 0.45, "hole_barrier_eV": 1.31, "work_of_separation_J_per_m2": 0.58, "shortest_distance_across_A": 2.33, "interface_dipole_eV": 0.68}, "standard_errors": {}, "definitions": {"electron_barrier_eV": "The substrate's conduction edge less the Fermi level.", "hole_barrier_eV": "The Fermi level less the substrate's valence edge.", "work_of_separation_J_per_m2": "The energy to part the interface into two relaxed slabs, with the film still strained.", "shortest_distance_across_A": "The shortest distance between an atom of the substrate and one of the film.", "interface_dipole_eV": "How far joining raises the film's levels against the substrate's, from where a common vacuum level puts them."}, "search": ["the learned potential PET-MAD, with D3's dispersion, relaxed 32 placings, and has a work of separation of 0.89 J/m² for this one", "Ba₃As₁₄ ends, before relaxing and in one cell of its face, in As₂, As₂ at 0.5 Å, As at 1.5 Å, BaAs at 2.4 Å (the cut goes through a plane of BaAs₃, and leaves it partly filled, with As₂)", "MoP ends, before relaxing and in one cell of its face, in P, Mo at 0.9 Å, P at 2.8 Å"], "other_endings": [], "bonding": "shortest distance across 2.33 Å (P–As, the film's atom first); contacts within 1.17 times their covalent radii and 0.7 Å of both atoms' shortest: P–As 4.3 per nm² at 2.33–2.39 Å, P–Ba 4.3 per nm² at 3.00–3.46 Å, Mo–Ba 1.1 per nm² at 3.63 Å", "structure": {"cell_A": [[6.878, 0.0, 0.0], [0.0, 13.681, 0.0], [0.0, 0.0, 56.0]], "symbols": "As As As As As Ba As As Ba As As Ba As As As As As As As As As As Ba As As Ba As As Ba As As As As As As As As As As Ba As As Ba As As Ba As As As As As As As As As As Ba As As Ba As As Ba As As As As As As As As As As Ba As As Ba As As Ba As As As As As Mo P Mo P Mo P Mo P Mo P Mo P Mo P Mo P Mo P Mo P Mo P Mo P Mo P Mo P Mo P Mo P Mo P Mo P Mo P Mo P Mo P Mo P Mo P Mo P Mo P Mo P Mo P Mo P Mo P Mo P Mo P Mo P Mo P Mo P Mo P Mo P Mo P Mo P Mo P Mo P Mo P Mo P Mo P Mo P Mo P Mo P Mo P Mo P Mo P Mo P", "substrate_atoms": 85, "positions_from_the_learned_potential_A": [[4.5, 4.13, 7.64], [2.94, 2.39, 7.39], [6.38, 0.87, 8.0], [4.13, 0.27, 7.71], [6.06, 3.02, 9.08], [2.2, 4.53, 9.95], [2.97, 1.21, 9.68], [4.57, 2.4, 10.95], [0.15, 0.08, 11.12], [2.19, 11.07, 11.42], [3.77, 12.56, 12.41], [4.75, 9.08, 12.74], [0.85, 3.05, 12.54], [6.14, 4.86, 12.56], [2.92, 6.11, 12.93], [0.65, 6.89, 13.01], [0.81, 10.69, 13.38], [2.56, 3.9, 13.99], [2.63, 0.05, 14.32], [0.4, 12.86, 14.43], [4.06, 11.73, 14.8], [2.52, 9.88, 14.88], [5.49, 2.14, 14.91], [6.44, 5.76, 14.92], [1.14, 4.29, 15.94], [3.39, 6.84, 16.2], [5.64, 9.39, 16.45], [0.34, 7.92, 17.47], [1.29, 11.55, 17.48], [4.27, 3.81, 17.51], [2.72, 1.95, 17.59], [6.39, 0.82, 17.96], [4.15, 13.63, 18.07], [4.25, 9.83, 18.41], [5.99, 2.99, 19.01], [6.09, 6.79, 19.36], [3.85, 7.66, 19.46], [0.64, 8.79, 19.83], [5.97, 10.65, 19.91], [2.07, 4.7, 19.94], [3.02, 1.08, 19.95], [4.59, 2.55, 20.97], [6.85, 0.0, 21.23], [2.22, 11.13, 21.49], [3.8, 12.6, 22.51], [4.74, 8.98, 22.51], [0.84, 3.04, 22.55], [6.18, 4.89, 22.62], [2.96, 6.02, 23.0], [0.73, 6.89, 23.1], [0.82, 10.69, 23.45], [2.57, 3.85, 24.04], [2.67, 0.05, 24.39], [0.43, 12.86, 24.49], [4.09, 11.73, 24.87], [2.55, 9.88, 24.94], [5.53, 2.14, 24.98], [6.47, 5.76, 24.98], [1.17, 4.29, 26.0], [3.42, 6.84, 26.26], [5.68, 9.39, 26.52], [0.37, 7.92, 27.54], [1.32, 11.55, 27.55], [4.3, 3.81, 27.58], [2.75, 1.95, 27.66], [6.42, 0.82, 28.03], [4.14, 0.01, 28.32], [4.09, 9.64, 28.36], [6.01, 3.02, 29.06], [6.07, 6.74, 29.4], [3.81, 7.53, 29.52], [0.55, 8.75, 29.99], [5.86, 10.63, 29.64], [2.01, 4.65, 29.57], [3.03, 1.29, 30.13], [4.6, 2.84, 31.07], [6.78, 0.44, 31.43], [2.21, 11.47, 30.88], [4.55, 11.77, 31.36], [6.72, 7.52, 33.71], [1.93, 10.34, 33.01], [2.18, 0.5, 33.88], [0.69, 12.2, 33.97], [4.45, 13.25, 33.94], [4.21, 10.76, 33.82], [5.46, 4.43, 48.61], [4.78, 6.48, 47.79], [4.09, 5.11, 45.89], [3.4, 7.17, 44.89], [5.46, 4.43, 43.01], [4.77, 6.48, 42.01], [4.07, 5.12, 40.14], [3.38, 7.15, 39.13], [2.71, 5.79, 37.27], [4.77, 6.5, 36.1], [6.84, 7.17, 48.61], [6.15, 9.22, 47.79], [5.46, 7.85, 45.89], [4.77, 9.9, 44.89], [6.83, 7.17, 43.01], [6.15, 9.22, 42.01], [5.45, 7.84, 40.14], [4.76, 9.89, 39.15], [4.08, 8.52, 37.3], [6.15, 9.23, 36.2], [2.71, 5.8, 48.61], [2.02, 7.85, 47.79], [1.34, 6.48, 45.89], [0.65, 8.53, 44.89], [2.71, 5.8, 43.01], [2.02, 7.85, 42.01], [1.33, 6.48, 40.14], [0.64, 8.53, 39.16], [6.83, 7.16, 37.33], [2.0, 7.84, 36.12], [5.46, 11.27, 48.61], [4.78, 13.32, 47.79], [4.09, 11.96, 45.89], [3.4, 0.33, 44.89], [5.46, 11.27, 43.01], [4.77, 13.32, 42.01], [4.09, 11.96, 40.14], [3.41, 0.35, 39.16], [2.71, 12.63, 37.39], [4.74, 13.32, 36.26], [1.34, 9.9, 48.61], [0.65, 11.95, 47.79], [6.84, 10.59, 45.89], [6.15, 12.64, 44.89], [1.33, 9.9, 43.01], [0.64, 11.95, 42.01], [6.83, 10.59, 40.15], [6.15, 12.66, 39.16], [5.47, 11.27, 37.36], [0.66, 11.95, 36.29], [4.09, 8.53, 48.61], [3.4, 10.59, 47.79], [2.71, 9.22, 45.89], [2.02, 11.27, 44.89], [4.08, 8.53, 43.01], [3.4, 10.59, 42.01], [2.71, 9.21, 40.15], [2.01, 11.25, 39.18], [1.34, 9.89, 37.33], [3.41, 10.59, 36.24], [6.84, 0.33, 48.61], [6.15, 2.38, 47.79], [5.46, 1.01, 45.89], [4.77, 3.06, 44.89], [6.83, 0.33, 43.01], [6.15, 2.38, 42.01], [5.47, 1.02, 40.14], [4.78, 3.08, 39.13], [4.09, 1.72, 37.3], [6.14, 2.38, 36.01], [2.71, 12.64, 48.61], [2.02, 1.01, 47.79], [1.34, 13.32, 45.89], [0.65, 1.69, 44.89], [2.71, 12.64, 43.01], [2.02, 1.01, 42.01], [1.34, 13.33, 40.14], [0.66, 1.72, 39.12], [6.82, 0.35, 37.31], [2.02, 0.98, 36.22], [1.34, 3.06, 48.61], [0.65, 5.11, 47.79], [6.84, 3.75, 45.89], [6.15, 5.8, 44.89], [1.33, 3.06, 43.01], [0.64, 5.11, 42.01], [6.84, 3.75, 40.14], [6.13, 5.78, 39.13], [5.46, 4.43, 37.26], [0.64, 5.16, 36.08], [4.09, 1.69, 48.61], [3.4, 3.75, 47.79], [2.71, 2.38, 45.89], [2.02, 4.43, 44.89], [4.08, 1.69, 43.01], [3.4, 3.75, 42.01], [2.71, 2.39, 40.14], [2.01, 4.43, 39.11], [1.33, 3.08, 37.24], [3.4, 3.76, 36.09]], "relaxed_positions_A": [[4.5, 4.13, 7.64], [2.94, 2.39, 7.39], [6.38, 0.87, 8.0], [4.13, 0.27, 7.71], [6.06, 3.02, 9.08], [2.2, 4.53, 9.95], [2.97, 1.21, 9.68], [4.57, 2.4, 10.95], [0.15, 0.08, 11.12], [2.19, 11.07, 11.42], [3.77, 12.56, 12.41], [4.75, 9.08, 12.74], [0.85, 3.05, 12.54], [6.14, 4.86, 12.56], [2.92, 6.11, 12.93], [0.65, 6.89, 13.01], [0.81, 10.69, 13.38], [2.56, 3.9, 13.99], [2.63, 0.05, 14.32], [0.4, 12.86, 14.43], [4.06, 11.73, 14.8], [2.52, 9.88, 14.88], [5.49, 2.14, 14.91], [6.44, 5.76, 14.92], [1.14, 4.29, 15.94], [3.39, 6.84, 16.2], [5.64, 9.39, 16.45], [0.34, 7.92, 17.47], [1.29, 11.55, 17.48], [4.27, 3.81, 17.51], [2.72, 1.95, 17.59], [6.39, 0.82, 17.96], [4.15, 13.63, 18.07], [4.25, 9.83, 18.41], [5.99, 2.99, 19.01], [6.09, 6.79, 19.36], [3.85, 7.66, 19.46], [0.64, 8.79, 19.83], [5.97, 10.65, 19.91], [2.07, 4.7, 19.94], [3.02, 1.08, 19.95], [4.59, 2.55, 20.97], [6.85, 0.0, 21.23], [2.22, 11.13, 21.49], [3.8, 12.6, 22.51], [4.74, 8.98, 22.51], [0.84, 3.04, 22.55], [6.18, 4.89, 22.62], [2.96, 6.02, 23.0], [0.73, 6.89, 23.1], [0.82, 10.69, 23.45], [2.57, 3.85, 24.04], [2.67, 0.05, 24.39], [0.43, 12.86, 24.49], [4.09, 11.73, 24.87], [2.55, 9.88, 24.94], [5.53, 2.14, 24.98], [6.47, 5.76, 24.98], [1.17, 4.29, 26.0], [3.42, 6.84, 26.26], [5.68, 9.39, 26.52], [0.37, 7.92, 27.54], [1.32, 11.55, 27.55], [4.3, 3.81, 27.58], [2.75, 1.95, 27.66], [6.42, 0.82, 28.03], [4.16, 0.01, 28.39], [4.08, 9.63, 28.38], [6.06, 3.03, 29.0], [6.08, 6.74, 29.38], [3.81, 7.52, 29.54], [0.57, 8.74, 29.99], [5.88, 10.63, 29.6], [2.04, 4.68, 29.68], [3.08, 1.31, 30.18], [4.68, 2.88, 31.02], [6.76, 0.37, 31.36], [2.31, 11.45, 30.83], [4.62, 11.72, 31.35], [6.67, 7.59, 33.8], [1.84, 10.42, 33.01], [2.14, 0.53, 33.93], [0.63, 12.28, 34.02], [4.4, 13.24, 33.96], [4.1, 10.77, 33.98], [5.45, 4.45, 48.73], [4.76, 6.5, 47.91], [4.07, 5.13, 46.0], [3.38, 7.18, 45.01], [5.44, 4.45, 43.13], [4.75, 6.5, 42.13], [4.06, 5.13, 40.24], [3.37, 7.17, 39.2], [2.68, 5.81, 37.31], [4.8, 6.52, 36.18], [6.82, 7.18, 48.73], [6.14, 9.23, 47.91], [5.45, 7.87, 46.0], [4.76, 9.92, 45.01], [6.82, 7.18, 43.13], [6.13, 9.23, 42.13], [5.44, 7.85, 40.25], [4.75, 9.9, 39.24], [4.06, 8.56, 37.35], [6.13, 9.25, 36.24], [2.7, 5.81, 48.73], [2.01, 7.87, 47.91], [1.32, 6.5, 46.0], [0.63, 8.55, 45.01], [2.69, 5.81, 43.13], [2.0, 7.87, 42.13], [1.32, 6.49, 40.24], [0.62, 8.54, 39.25], [6.82, 7.18, 37.4], [1.96, 7.86, 36.15], [5.45, 11.29, 48.73], [4.76, 13.34, 47.91], [4.07, 11.97, 46.0], [3.38, 0.34, 45.01], [5.44, 11.29, 43.13], [4.75, 13.34, 42.13], [4.06, 11.97, 40.26], [3.39, 0.36, 39.26], [2.68, 12.65, 37.46], [4.72, 13.33, 36.3], [1.32, 9.92, 48.73], [0.63, 11.97, 47.91], [6.82, 10.6, 46.0], [6.13, 12.65, 45.01], [1.32, 9.92, 43.13], [0.63, 11.97, 42.13], [6.81, 10.6, 40.26], [6.13, 12.67, 39.27], [5.44, 11.3, 37.44], [0.62, 11.98, 36.33], [4.07, 8.55, 48.73], [3.38, 10.6, 47.91], [2.69, 9.23, 46.0], [2.0, 11.29, 45.01], [4.07, 8.55, 43.13], [3.38, 10.6, 42.13], [2.69, 9.22, 40.25], [1.99, 11.27, 39.27], [1.32, 9.91, 37.39], [3.4, 10.64, 36.27], [6.82, 0.34, 48.73], [6.14, 2.39, 47.91], [5.45, 1.03, 46.0], [4.76, 3.08, 45.01], [6.82, 0.34, 43.13], [6.13, 2.39, 42.13], [5.44, 1.04, 40.26], [4.76, 3.1, 39.22], [4.06, 1.72, 37.39], [6.12, 2.38, 36.13], [2.7, 12.65, 48.73], [2.01, 1.02, 47.91], [1.32, 13.34, 46.0], [0.63, 1.71, 45.01], [2.69, 12.66, 43.13], [2.0, 1.02, 42.13], [1.31, 13.35, 40.26], [0.64, 1.73, 39.23], [6.8, 0.35, 37.41], [1.99, 0.98, 36.28], [1.32, 3.08, 48.73], [0.63, 5.13, 47.91], [6.82, 3.76, 46.0], [6.13, 5.81, 45.01], [1.32, 3.08, 43.13], [0.63, 5.13, 42.13], [6.82, 3.77, 40.25], [6.12, 5.8, 39.21], [5.44, 4.43, 37.32], [0.61, 5.16, 36.12], [4.07, 1.71, 48.73], [3.38, 3.76, 47.91], [2.69, 2.39, 46.0], [2.0, 4.45, 45.01], [4.07, 1.71, 43.13], [3.38, 3.76, 42.13], [2.69, 2.41, 40.24], [2.0, 4.45, 39.19], [1.3, 3.07, 37.34], [3.37, 3.75, 36.15]], "largest_force_eV_per_A": 0.056}, "notes_on_the_results": {"warnings": ["Alone, the slab of Ba₃As₁₄ has states deep in its gap, as a face that isn't fully reconstructed does. Its bare levels, the dipole and the work may therefore be far from a real surface's, and so may the line-up where the crystals hardly bond.", "The joined cell has rearranged, moving an atom of Ba in Ba₃As₁₄ by 2.7 Å, and another search could end elsewhere.", "The crystals have begun to react or mix, and the values include that. These atoms have lost at least half of their shortest bonds to their own crystal, and are bonded to the other: 1 Ba of Ba₃As₁₄ (from As to P)."]}, "run_times": ["structure search with the learned potential PET-MAD and D3 (185 atoms): 335 s on 16 vCPUs (Intel Xeon).", "r²SCAN+rVV10 potentials and edges of a bulk crystal in our DFT code (34 atoms): 16 s on 16 vCPUs (AMD EPYC).", "HSE06 band edges of a bulk crystal in our DFT code (34 atoms): 66 s on 60 vCPUs (Intel Xeon).", "r²SCAN+rVV10 relaxation of a slab in our DFT code, 3 runs (85 to 185 atoms): 164 to 911 s each on 16 vCPUs (AMD EPYC).", "r²SCAN+rVV10 single point of a slab in our DFT code (185 atoms): 279 s on 60 vCPUs (Intel Xeon).", "r²SCAN+rVV10 single point of a slab in our DFT code, 2 runs (85 to 100 atoms): 89 to 147 s each on 16 vCPUs (AMD EPYC)."]}